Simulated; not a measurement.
{"series": "Adsorption of the hydrides of Si, P, S and Cl on fluorinated wurtzite ZnO(10-10), with 11.9 F per nm²", "what_changes": "the element", "about": "These values are gathered from the members' own records, and the series may have further members that aren't given here. A pair of members is compared in the methods that have both. The methods disagree on it if two put it in opposite orders, each by more than any stated margin, and it's otherwise too close to tell if one is within that margin. Signs are counted likewise. A percentage is null where the mean size is within the margin. Agreement between methods doesn't show that they're right.", "quantities": [{"quantity": "adsorption energy, in eV", "methods_and_checks": ["Plane-wave PAW DFT, with one adsorbate in a periodic slab's cell. A learned potential proposed the poses, r²SCAN+rVV10 relaxed the best, and the other functionals took its lowest structure, which they relaxed again on metals and left as it was elsewhere, so another form may be lower in them. Each value is for the lowest structure found in which the adsorbate stays whole, counted from the clean slab and the free adsorbate, and is negative for binding. A member that reacted in every start, or in effect in its lowest structure, is missing. Reactions weren't searched for and no barrier was calculated, so a member with no remark on a lower product may be only metastable too. Members can also differ in their cell, as each one's coverage shows, and unlike surfaces in their slab's thickness and in how fully they're ended."], "members": [{"member": "SiH4", "note": "0.7 per nm²; H partly bonded to the surface's Zn at 2.08 Å; counted from a metastable form of the clean slab; its class is unchecked against measurements", "r²SCAN+rVV10": -0.37, "rev-vdW-DF2": -0.24, "RPBE-D3": -0.26, "HSE06-D3": -0.34, "ωB97M-V": -0.33}, {"member": "PH3", "note": "0.7 per nm²; P bonded to the surface's Zn at 2.35 Å, with 1 Zn–O bond of the slab opened; counted from a metastable form of the clean slab; its class is unchecked against measurements", "r²SCAN+rVV10": -0.83, "rev-vdW-DF2": -0.79, "RPBE-D3": -0.74, "HSE06-D3": -0.81, "ωB97M-V": -0.77}, {"member": "H2S", "note": "0.7 per nm²; S bonded to the surface's Zn at 2.36 Å, hydrogen-bonded, with 1 Zn–O bond of the slab opened; counted from a metastable form of the clean slab; its class is unchecked against measurements", "r²SCAN+rVV10": -0.85, "rev-vdW-DF2": -0.83, "RPBE-D3": -0.8, "HSE06-D3": -0.82, "ωB97M-V": -0.77}, {"member": "HCl", "note": "0.7 per nm²; hydrogen-bonded; counted from a metastable form of the clean slab; the search also met a lower product of a reaction, at -1.73 eV in r²SCAN+rVV10; its class is unchecked against measurements", "r²SCAN+rVV10": -0.46, "rev-vdW-DF2": -0.3, "RPBE-D3": -0.24, "HSE06-D3": -0.35, "ωB97M-V": -0.38}], "agreement": {"margin": 0.05, "all methods": {"on_each_member's_sign": {"agree": 4, "disagree": 0}, "on_each_pair's_order": {"agree": 4, "disagree": 0, "too_close_to_tell": 2}}, "rev-vdW-DF2 against r²SCAN+rVV10": {"on_each_member's_sign": {"agree": 4, "disagree": 0}, "on_each_pair's_order": {"agree": 5, "disagree": 0, "too_close_to_tell": 1}, "mean_difference": 0.0875, "mean_absolute_difference_as_percent_of_the_mean_size": 13.9, "mean_absolute_difference_in_changes_between_members_as_percent_of_their_mean_size": 28.2}, "RPBE-D3 against r²SCAN+rVV10": {"on_each_member's_sign": {"agree": 4, "disagree": 0}, "on_each_pair's_order": {"agree": 4, "disagree": 0, "too_close_to_tell": 2}, "mean_difference": 0.117, "mean_absolute_difference_as_percent_of_the_mean_size": 18.7, "mean_absolute_difference_in_changes_between_members_as_percent_of_their_mean_size": 29.3}, "HSE06-D3 against r²SCAN+rVV10": {"on_each_member's_sign": {"agree": 4, "disagree": 0}, "on_each_pair's_order": {"agree": 4, "disagree": 0, "too_close_to_tell": 2}, "mean_difference": 0.0475, "mean_absolute_difference_as_percent_of_the_mean_size": 7.6, "mean_absolute_difference_in_changes_between_members_as_percent_of_their_mean_size": 14.9}, "ωB97M-V against r²SCAN+rVV10": {"on_each_member's_sign": {"agree": 4, "disagree": 0}, "on_each_pair's_order": {"agree": 4, "disagree": 0, "too_close_to_tell": 2}, "mean_difference": 0.065, "mean_absolute_difference_as_percent_of_the_mean_size": 10.4, "mean_absolute_difference_in_changes_between_members_as_percent_of_their_mean_size": 7.7}}}]}